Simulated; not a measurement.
{"formula": "MoO3", "space_group": "Pnma", "property": "effective masses", "method": {"name": "r²SCAN without spin–orbit coupling or phonons, as the bare bands' conductivity masses, averaged over each edge's carriers at 300 K", "program": "The DFT code and BoltzTraP2 26.3.1", "known_error": "In our tests against HSE06 with spin–orbit coupling, r²SCAN's mean masses were 8% off for the electrons of 12 semiconductors and 13% off for the holes of nine, which were mostly too light."}, "notes": ["A carrier's mass is the harmonic mean over directions.", "The distance to the next band is the least at one k-point, among the states within 0.1 eV of the edge.", "The remaining notes are on the crystal's structure and ground state.", "A crystal with this formula and space group has been made, but this one began from another, predicted structure, and needn't have the same arrangement of atoms.", "The gap in r²SCAN is typically 20 to 30% too narrow, by our tests."], "values": {"electron_mass_mₑ": 0.63, "electron_masses_by_direction_mₑ": {"along a": 0.32, "along b": 1.2, "along c": 1.3}, "electron_density_of_states_mass_mₑ": 1.8, "effective_density_of_conduction_states_at_300_K_per_cm3": 5.9e+19, "conduction_bottom_at": "Γ", "distance_to_the_next_conduction_band_eV": 0.0, "hole_mass_mₑ": 2.6, "hole_masses_by_direction_mₑ": {"along b": 2.2, "along c": 2.5, "along a": 3.7}, "hole_density_of_states_mass_mₑ": 3.9, "effective_density_of_valence_states_at_300_K_per_cm3": 1.9e+20, "valence_top_at": "Γ", "distance_to_the_next_valence_band_eV": 0.0}, "structure": {"cell": {"a": 7.186, "b": 5.565, "c": 5.523}, "sites": [["Mo", "4c", 0.2592, 0.25, 0.167], ["O", "4c", 0.4968, 0.25, 0.3115], ["O", "8d", 0.2151, 0.5078, 0.4743]], "relaxed_in": "r²SCAN", "starting_structure": "a guess, made by putting other elements into another crystal's structure, and relaxing or resizing it with learned potentials"}, "ground_state": {"method": "r²SCAN", "program": "dft", "energy_above_hull_meV_per_atom": 0, "magnetic_order": "none"}, "run_times": {"this_property": ["r²SCAN single point with band energies (16 atoms, 48 k-points, bands at 54 k-points): 15 s on 4 vCPUs (AMD EPYC).", "r²SCAN single point with band energies, 5 runs (16 atoms, 48 k-points): from 8 s (bands at 252 k-points) to 16 s (bands at 320 k-points) on 16 vCPUs (AMD EPYC), summing to 57 s.", "BoltzTraP2, band interpolation and Boltzmann transport (16 atoms, 8 bands, 807 irreducible k-points): 24 s on 4 vCPUs (Intel Xeon).", "Together these used 18 vCPU-minutes."]}}